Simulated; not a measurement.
{"property": "local vibrational modes of a defect", "host": "monoclinic HfO₂", "formula": "HfO2", "defect": "Zr on a site of Hf paired with an interstitial N", "symbol": "Zr_Hf–N_i", "charge": "+2", "space_group_of_the_host": "P2_1/c", "series": ["Local modes of an interstitial N paired with another defect, in monoclinic HfO₂", "Local modes of Zr_Hf–N_i in monoclinic HfO₂, by charge", "Local modes of Zr_Hf–N_i(+2) across hosts"], "method": "Every value is calculated by DFT, and not measured, in the plane-wave PAW program VASP 6.6.1, and is in the meta-GGA r²SCAN unless it's under another method's name. The cell has 96 sites, on the lattice of r²SCAN in our DFT code, with one mean-value k-point, a cutoff of 500 eV and the PAW files Hf_sv_GW, N_GW_new, O_GW_new and Zr_sv_GW. Its charge has a uniform background, and its forces no correction for that. Each run began with a rough one in PBEsol, from neutral atoms, whose mismatch in charge can set off a BRMIX warning there. The form and spin that it starts from were the lowest at this charge in HSE06, in a search of many sites, shapes and spins in our DFT code, on an earlier build, in which this charge is stable for some Fermi levels. That leaves out states whose carrier spreads into the host's bands. Such a search misses a lower form in about 4% of cases. r²SCAN relaxed that start, and moved the light atom (N#1) by ±0.02 Å along three axes. The other force constants began as the perfect supercell's in r²SCAN, with guessed springs for new bonds. Those that a local mode needs were then calculated, by further moves along it, until at least 95% of it lay along calculated moves. That analysis is by our own code. To compare methods, the screened hybrid HSE06 and the GGAs PBEsol and RPBE were each set to relax the defect in that cell, and to move it there along the highest of those modes, up to three (only the highest of a degenerate set), allowing for a small change in their shape. All keep that one lattice. Each method's own would change its values. There is no dispersion term, spin–orbit coupling, temperature or zero-point expansion of the lattice.", "lab_check": "For modes of heavier atoms, r²SCAN passed a check against 45 measured lines in semiconductors, with none in an oxide. It found no mode for one. Its harmonic values of the rest were 2.0% off on average and 9% at worst, and its changes between defects in one host were 8% off, with the right sign in 269 of the 270 that were over 3%. HSE06 was about 2% off, and PBEsol and RPBE 3 to 4% too low. Over both H and heavier atoms, 45 isotope shifts were 4.6% off. Most of the measured lines were read in abstracts, reviews and tables, and no mode in a gap of the host's bands was among them.", "known_error": "In 95 defects in oxides, nitrides and other crystals with wide gaps, a cell of about twice this size changed local modes by 0.5% on average and 2.6% at most, but for one that relaxed otherwise. A 2×2×2 k-mesh changed those of about 120 defects by 0.2% on average and 3% at most. Harder PAW files at 950 eV changed 115 defects' modes by 0.5% on average and 7% at most. Moving every atom changed three defects' by at most 0.2%. A mode near a band's edge can count as local in one cell and not in another, and one can be missed if it's weakly localised, above all in a gap, or if it lies mostly on a displaced neighbour. Under 1,000 cm⁻¹ HSE06's values, which come from its forces, are now and then rough. ", "definitions": "A local mode here lies outside the perfect crystal's phonon bands (over 1% above their top, or in a gap and 2.5% clear of them), and has at least 30% of its kinetic energy on the light atoms and their neighbours. The defect's other atoms may have modes of their own, which are given apart, and only where they were calculated and lie over 2% above the bands. The point group is that of the atoms within about 3 Å of the defect, to 0.05 Å. Modes that it makes degenerate are given as one, at their mean, since the cell's shape and its k-points can split them, and can lower the point group too. Wavenumbers are harmonic unless they're called anharmonic, and are for each element's commonest isotope. Whether a mode shows in infrared absorption or Raman scattering isn't calculated. A light atom's force constants and own wavenumbers are with every other atom held, along its three principal axes, and aren't lines of a spectrum. Its quartiles are those of the wavenumbers among which its kinetic energy along that axis is shared once all atoms move. Inside the host's bands these are rough, since they rest mostly on the perfect crystal's force constants, and are no sharp lines. A small v is a vacancy.", "structure_in_r²SCAN": {"shape": "One N lies between the sites, with 2 O at 1.36 to 1.38 Å, 1 Zr at 2.42 Å and 3 Hf at 2.57 to 2.94 Å. One Zr lies on a 7-fold site of Hf, with 7 O at 2.07 to 2.29 Å and 1 N at 2.42 Å. Those two atoms are 2.42 Å apart.", "point_group": "C1", "atoms_Å": {"N#1": "0.000 0.000 0.000", "O#2": "0.306 -0.872 -1.003", "O#3": "0.635 1.195 -0.258", "Zr#4": "-1.269 -0.391 2.022", "Hf#5": "2.333 0.006 -1.086", "Hf#6": "-0.949 -2.701 -0.498", "Hf#7": "-1.034 2.688 -0.571"}, "largest_force_left_eV/Å": 0.009}, "electrons_in_r²SCAN": {"net_spin_μB": 1, "moments_in_the_atoms'_spheres_μB": {"N#1": 0.56, "O#2": 0.12, "O#3": 0.09}, "least_gap_within_one_spin_at_the_k_point_eV": 2.82, "energies_of_other_net_spins_above_it_unrelaxed_eV": {"3 μB": 4.77}}, "top_of_the_host's_phonon_bands_in_r²SCAN": "820 cm⁻¹, from the force constants of a perfect cell of 144 sites. Those lack the long-range field of the longest longitudinal optical waves, which may lie higher, or in a gap. Without that field a gap among the optical bands can also close, and a mode in it then isn't listed.", "local_modes": [{"r²SCAN_wavenumber_cm⁻¹": 1093, "degeneracy": 1, "lies": "33% above the host's phonon bands", "shares_of_its_kinetic_energy": {"N#1": 0.63, "O#2": 0.23, "O#3": 0.14}, "moves_for_a_longest_of_1": {"N#1": "-0.57 -0.08 0.82", "O#2": "0.19 -0.23 -0.47", "O#3": "0.24 0.31 -0.20"}, "changes_of_bonds_with_those_moves": {"N#1–O#2": 1.22, "N#1–O#3": 0.89, "N#1–Zr#4": -1.01, "N#1–Hf#5": 0.87, "N#1–Hf#6": -0.12}, "isotopes_in_r²SCAN": [{"change": "¹⁵N in place of ¹⁴N at N#1", "wavenumber_cm⁻¹": 1070, "shift_cm⁻¹": -23.1}], "by_method_cm⁻¹": {"r²SCAN": 1093, "HSE06": 1171, "PBEsol": 1077, "RPBE": 1060}, "methods'_range_as_%_of_their_mean": 10.2}, {"r²SCAN_wavenumber_cm⁻¹": 919, "degeneracy": 1, "lies": "12% above the host's phonon bands", "motion": "N#1 moves to and fro between O#2 and O#3, lengthening one distance as it shortens the other: an asymmetric stretch.", "shares_of_its_kinetic_energy": {"N#1": 0.61, "O#3": 0.19, "O#2": 0.14}, "moves_for_a_longest_of_1": {"N#1": "-0.20 -0.96 -0.21", "O#2": "-0.04 0.34 0.28", "O#3": "0.21 0.47 -0.10"}, "changes_of_bonds_with_those_moves": {"N#1–O#2": -1.16, "N#1–O#3": 1.41, "N#1–Hf#6": -1.0, "N#1–Hf#7": 0.77}, "isotopes_in_r²SCAN": [{"change": "¹⁵N in place of ¹⁴N at N#1", "wavenumber_cm⁻¹": 901, "shift_cm⁻¹": -18.5}], "by_method_cm⁻¹": {"r²SCAN": 919, "HSE06": 1031, "PBEsol": 927, "RPBE": 890}, "methods'_range_as_%_of_their_mean": 15.0}], "light_atoms_in_r²SCAN": [{"atom": "N#1", "neighbours_Å": {"O#2": 1.364, "O#3": 1.378, "Zr#4": 2.419, "Hf#5": 2.574, "Hf#6": 2.906, "Hf#7": 2.936}, "principal_axes": [{"axis": "0.58 0.10 -0.81", "force_constant_eV/Å²": 42.2, "own_wavenumber_cm⁻¹": 905, "quartiles_cm⁻¹": [370, 1090, 1090]}, {"axis": "-0.16 -0.96 -0.22", "force_constant_eV/Å²": 29.1, "own_wavenumber_cm⁻¹": 752, "quartiles_cm⁻¹": [310, 920, 920]}, {"axis": "0.80 -0.26 0.54", "force_constant_eV/Å²": 4.47, "own_wavenumber_cm⁻¹": 295, "quartiles_cm⁻¹": [210, 240, 320]}]}], "bonds_by_method_Å": {"mean from N#1 to O#2 and O#3": {"r²SCAN": 1.371, "HSE06": 1.349, "PBEsol": 1.368, "RPBE": 1.381}}, "host_crystal": {"primitive_cell_Å": ["5.1136 0.0000 -0.0068", "0.0000 5.1816 0.0000", "-0.8647 0.0000 5.2237"], "supercell_matrices": {"96 sites": [[0, 0, -2], [2, 0, 1], [-1, -2, 0]]}}, "run_times": ["r²SCAN relaxation, force constants and local modes, in VASP, in the small cell (97 atoms): 4,222 s on 32 vCPUs (Intel Xeon).", "HSE06 relaxation and displacements, in VASP, in the small cell (97 atoms): 12,750 s on 32 vCPUs (AMD EPYC).", "PBEsol relaxation and displacements, in VASP, in the small cell (97 atoms): 951 s on 32 vCPUs (AMD EPYC).", "RPBE relaxation and displacements, in VASP, in the small cell (97 atoms): 1,310 s on 32 vCPUs (AMD EPYC).", "r²SCAN single point at another spin, in VASP, in the small cell (97 atoms): 256 s on 32 vCPUs (AMD EPYC)."]}